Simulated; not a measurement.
{"formula": "Na2SiSe4", "space_group": "C2/m", "property": "Bader charges", "method": {"name": "r²SCAN+rVV10, with Bader's analysis of the density", "program": "our DFT code", "known_error": "In our tests on over 100 crystals, our DFT code's and VASP's mean charges of an element differed by 0.01 e in the median, and by about 0.3 e at most, in perchlorates, where our DFT code's match a calculation with all the electrons."}, "notes": ["Sites are numbered by element in the order of the structure's list, and are given only where an element's atoms differ by 0.05 e or more.", "A Bader charge is not an oxidation state: in a salt it's usually smaller, and in an alloy it also counts how the atoms share the space.", "Our own script averages the atoms' charges, and gives any maximum of the density on a bond between two like atoms of a non-metal or metalloid to those atoms.", "The remaining notes are on the crystal's structure and ground state.", "The gap in r²SCAN+rVV10 is typically 20 to 30% too narrow, by our tests."], "structure": {"cell": {"a": 12.907, "b": 7.238, "c": 9.018, "beta": 119.25}, "sites": [["Na", "4i", 0.1149, 0, 0.3622], ["Na", "4i", 0.3599, 0, 0.2104], ["Si", "4i", 0.3293, 0, 0.7647], ["Se", "4i", 0.1424, 0, 0.7048], ["Se", "4i", 0.3834, 0, 0.5684], ["Se", "8j", 0.1064, 0.248, 0.0563]], "relaxed_in": "r²SCAN+rVV10", "starting_structure": "a guess, made by putting other elements into another crystal's structure, and relaxing or resizing it with learned potentials"}, "values": {"mean_charges_e": {"Na": 0.88, "Si": 2.3, "Se": -1.01}, "charges_of_unlike_sites_e": {"Se1": -1.24, "Se2": -1.35, "Se3": -0.73}, "mean_basin_volumes_Å3": {"Na": 10.8, "Si": 7.8, "Se": 38.6}}, "ground_state": {"method": "r²SCAN+rVV10", "program": "our DFT code", "energy_above_hull_meV_per_atom": 68, "magnetic_order": "none"}, "run_times": {"this_property": ["Our DFT code, r²SCAN+rVV10 single point with Bader charges (14 atoms, 100 k-points): 19 s on 16 vCPUs (Intel Xeon)."]}}